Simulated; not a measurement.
{"formula": "P2Se7", "space_group": "P-1", "property": "electric field gradients and quadrupole couplings", "method": {"name": "r²SCAN+rVV10", "program": "dft", "known_error": "In our tests on 74 crystals, 83 quadrupole couplings of various elements lay typically 10% from the measured ones, and within 25% four times in five, though small ones can be far off."}, "notes": ["The gradients are for atoms at rest. Vzz is the tensor's principal value of largest size. A site's number counts its element's sites in the structure's order.", "The remaining notes are on the crystal's structure and ground state.", "The gap in r²SCAN+rVV10 is typically 20 to 30% too narrow, by our tests."], "values": {"sites": {"P1": {"Vzz_1e21_V_per_m2": -2.99, "asymmetry": 0.51, "Vzz_axis": "towards a neighbouring Se"}, "P2": {"Vzz_1e21_V_per_m2": -3.12, "asymmetry": 0.43, "Vzz_axis": "towards a neighbouring Se"}, "Se1": {"Vzz_1e21_V_per_m2": -56.0, "asymmetry": 0.41}, "Se2": {"Vzz_1e21_V_per_m2": -51.1, "asymmetry": 0.5}, "Se3": {"Vzz_1e21_V_per_m2": -53.1, "asymmetry": 0.42}, "Se4": {"Vzz_1e21_V_per_m2": 44.9, "asymmetry": 0.18}, "Se5": {"Vzz_1e21_V_per_m2": -50.1, "asymmetry": 0.52}, "Se6": {"Vzz_1e21_V_per_m2": 45.1, "asymmetry": 0.25}, "Se7": {"Vzz_1e21_V_per_m2": -63.4, "asymmetry": 0.31}}}, "structure": {"cell": {"a": 6.372, "b": 6.687, "c": 11.609, "alpha": 83.8, "beta": 92.15, "gamma": 85.25}, "sites": [["P", "2i", 0.0542, 0.177, 0.0683], ["P", "2i", 0.3693, 0.2041, 0.5078], ["Se", "2i", 0.1386, 0.7534, 0.7796], ["Se", "2i", 0.1605, 0.8369, 0.0933], ["Se", "2i", 0.2439, 0.2694, 0.6802], ["Se", "2i", 0.2646, 0.4512, 0.386], ["Se", "2i", 0.2746, 0.8939, 0.4672], ["Se", "2i", 0.2934, 0.3773, 0.0524], ["Se", "2i", 0.3942, 0.9811, 0.7973]], "relaxed_in": "r²SCAN+rVV10", "starting_structure": "a guess, made by putting other elements into another crystal's structure, and relaxing or resizing it with learned potentials"}, "ground_state": {"method": "r²SCAN+rVV10", "program": "dft", "energy_above_hull_meV_per_atom": 0, "magnetic_order": "none"}, "notes_on_the_results": {"notes": ["By Löwdin's projections, P1's p orbital along the axis of Vzz holds 0.99 electrons, and the two across it 0.99 each on average; P2's p orbital along the axis of Vzz holds 0.99 electrons, and the two across it 1.00 each on average. These counts move charge from anions to cations, so they compare only between sites with like neighbours, and to about 0.03 electron. In our tests an imbalance of under 0.2 electron followed the gradient poorly."]}, "run_times": {"this_property": ["r²SCAN+rVV10 single point with electric field gradients (18 atoms, 90 k-points): 21 s on 16 vCPUs (AMD EPYC).", "r²SCAN+rVV10 single point (18 atoms, 90 k-points): 33 s on 16 vCPUs (AMD EPYC).", "Together these used 14 vCPU-minutes."]}}